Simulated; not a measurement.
{"property": "segregation of a dopant, solute or vacancy to a planar fault", "host": "Mo", "host_structure": "bcc", "fault": "coherent twin boundary on (1 1 2)", "guest": "Hf on a site of Mo", "series": ["Guests on sites of Mo at the coherent twin boundary on (1 1 2) in bcc Mo"], "definition": "A segregation energy is that of the cell with the guest at a site, less that with it at the reference, 9.0 Å from the fault's middle. A negative one means that the fault binds the guest. The crystal is mirrored across the boundary.", "method": "r²SCAN, with plane waves and PAW, in a fixed periodic cell of 168 sites, in which the faults lie 18 Å apart and the guest 8.9 Å from its images. The learned potential PET-MAD, which knows no charge, relaxed 15 starts, with the guest or its neighbours pushed off each site. r²SCAN relaxed every atom, from each ideal site, keeping each start's symmetry, with each grain's centre held sideways, and also the joint centre of the two twin planes. The plane waves faded out smoothly about a cutoff of 450 eV, with Gaussian smearing of 0.2 eV, and energies are taken to zero width. It was relaxed on 4×4×1 k-points, and its energy is on 7×7×2. The DFT code's search for lower electronic states ran on each final structure, on the coarser mesh, and included magnetic ones. PBEsol and RPBE repeated the main sites as single points on r²SCAN's structures, at 300 and 300 eV. The structures were scaled by 0.993 for PBEsol and 1.008 for RPBE, which brings the pure host to that functional's own volume. There is no spin–orbit coupling, and no vibration or temperature. Neighbours are listed out to 3.33 Å, or to 1.22 times the nearest one's distance if that is more.", "known_errors": "These segregation energies haven't been checked against measurements. Wider or longer cells, or denser k-meshes, moved the energies of ten substitutional solutes in nonmagnetic elemental metals by 0.005 eV (5%) on average, and at most by 0.02. Larger cells weren't tried in compounds. A search with three times the starts and no symmetry changed one of 13 cases drawn at random, none of them an interstitial, by over 0.01 eV. That was Ni in TiN, by 0.06, which can leave its site in several directions. A metal's expansion is an estimate, corrected by the finer mesh's stress and a guessed stiffness, and can differ by 0.05 Å from its relaxed structure's.", "segregation_energy_on_the_site_nearest_the_fault's_middle_eV": {"r2SCAN": -0.052, "PBEsol": -0.018, "RPBE": -0.047}, "agreement": "The methods agree on the sign. They span 0.034, or 87% of their mean size.", "sites": [{"height_ang": 0.0, "segregation_energy_eV": {"r2SCAN": -0.052, "PBEsol": -0.018, "RPBE": -0.047}, "r2SCAN": {"without_the_guest": {"neighbours_ang": "2 Mo at 2.729, 2 Mo at 2.762, 4 Mo at 2.767, 4 Mo at 3.171, 2 Mo at 3.186", "bader_charge_e": 0.0}, "neighbours_ang": "1 Mo at 2.791, 2 Mo at 2.807, 1 Mo at 2.817, 4 Mo at 2.826, 4 Mo at 3.171, 2 Mo at 3.208", "move_off_the_site_ang": 0.02, "bader_charge_e": 1.2, "segregation_on_the_coarser_mesh_eV": -0.051}}, {"height_ang": -1.36, "segregation_energy_eV": {"r2SCAN": 0.083, "PBEsol": 0.105, "RPBE": 0.086}, "r2SCAN": {"without_the_guest": {"neighbours_ang": "1 Mo at 2.698, 3 Mo at 2.711, 2 Mo at 2.729, 2 Mo at 2.767, 1 Mo at 3.130, 2 Mo at 3.143, 2 Mo at 3.171", "bader_charge_e": -0.02}, "neighbours_ang": "1 Mo at 2.757, 2 Mo at 2.770, 1 Mo at 2.776, 1 Mo at 2.816, 1 Mo at 2.828, 2 Mo at 2.840, 2 Mo at 3.134, 1 Mo at 3.144, 2 Mo at 3.194", "move_off_the_site_ang": 0.08, "bader_charge_e": 1.16, "segregation_on_the_coarser_mesh_eV": 0.088}}, {"height_ang": -2.61, "segregation_energy_eV": {"r2SCAN": 0.105}, "r2SCAN": {"without_the_guest": {"neighbours_ang": "2 Mo at 2.711, 1 Mo at 2.719, 2 Mo at 2.729, 2 Mo at 2.734, 1 Mo at 2.762, 4 Mo at 3.143, 1 Mo at 3.150, 1 Mo at 3.186", "bader_charge_e": 0.01}, "neighbours_ang": "2 Mo at 2.766, 2 Mo at 2.774, 1 Mo at 2.781, 2 Mo at 2.795, 1 Mo at 2.818, 2 Mo at 3.151, 2 Mo at 3.156, 1 Mo at 3.177, 1 Mo at 3.182", "move_off_the_site_ang": 0.02, "bader_charge_e": 1.18, "segregation_on_the_coarser_mesh_eV": 0.107}}, {"height_ang": -7.75, "segregation_energy_eV": {"r2SCAN": 0.0}, "r2SCAN": {"without_the_guest": {"neighbours_ang": "7 Mo at 2.728, 1 Mo at 2.735, 6 Mo at 3.150", "bader_charge_e": 0.0}, "neighbours_ang": "2 Mo at 2.776, 5 Mo at 2.782, 1 Mo at 2.787, 6 Mo at 3.162", "move_off_the_site_ang": 0.0, "bader_charge_e": 1.18, "segregation_on_the_coarser_mesh_eV": -0.002}}, {"height_ang": -9.04, "role": "the reference", "stands_at_eV": 0.0, "r2SCAN": {"without_the_guest": {"neighbours_ang": "8 Mo at 2.728, 6 Mo at 3.150", "bader_charge_e": 0.0}, "neighbours_ang": "2 Mo at 2.775, 6 Mo at 2.781, 6 Mo at 3.161", "move_off_the_site_ang": 0.0, "bader_charge_e": 1.18}}], "relaxation_volume_at_the_reference_from_the_cell's_pressure_r2SCAN_ang3": 4.2, "clean_fault_r2SCAN": {"energy_mJ_per_m2": 637, "expansion_along_the_normal_ang": 0.07, "volume_for_each_site_ang3": 15.7}, "perfect_crystal_r2SCAN": {"space_group": "Im-3m (229)", "unstrained_cell_to_which_the_indices_refer": {"a_ang": 3.151, "b_ang": 3.151, "c_ang": 3.151, "alpha": 90.0, "beta": 90.0, "gamma": 90.0}, "bulk_modulus_at_fixed_shape_and_sites_GPa": 272}, "structures_r2SCAN": {"about": "The atoms are those nearest the guest, in Å from it, with z along the fault's normal.", "cell_ang": [[0.0, -8.912, 0.0], [8.186, 4.456, 0.0], [0.0, 0.0, 36.151]], "at_a_height_of_0.0_ang": ["Hf 0.000 0.000 0.000", "Mo -2.791 0.000 0.000", "Mo -0.899 0.000 -2.659", "Mo -0.899 0.000 2.659", "Mo 2.817 0.000 0.000", "Mo 0.963 -2.266 -1.388", "Mo 0.963 -2.266 1.388", "Mo 0.963 2.266 -1.388", "Mo 0.963 2.266 1.388", "Mo -1.794 2.229 -1.366", "Mo -1.794 2.229 1.366", "Mo -1.794 -2.229 -1.366", "Mo -1.794 -2.229 1.366", "Mo 1.840 0.000 -2.628", "Mo 1.840 0.000 2.628", "Mo 0.015 4.456 0.000", "Mo -3.628 0.000 -2.625", "Mo -3.628 0.000 2.625", "Mo 3.674 -2.223 -1.367", "Mo 3.674 -2.223 1.367", "Mo 3.674 2.223 -1.367", "Mo 3.674 2.223 1.367", "Mo 0.040 -2.235 -3.915", "Mo 0.040 -2.235 3.915", "Mo 0.040 2.235 -3.915", "Mo 0.040 2.235 3.915"], "at_the_reference": ["Hf 0.000 0.000 0.000", "Mo 2.775 0.000 -0.003", "Mo -2.775 0.000 0.003", "Mo -0.926 2.271 1.312", "Mo 0.926 2.271 -1.312", "Mo -0.926 -2.271 1.312", "Mo 0.926 -2.271 -1.312", "Mo -0.925 0.000 -2.623", "Mo 0.925 0.000 2.623", "Mo -1.827 2.232 -1.293", "Mo 1.827 2.232 1.293", "Mo -1.827 -2.232 -1.293", "Mo 1.827 -2.232 1.293", "Mo -1.819 0.000 2.586", "Mo 1.819 0.000 -2.586", "Mo 0.000 -4.456 0.000", "Mo -3.638 -2.228 1.295", "Mo 3.638 2.228 -1.295", "Mo -3.638 2.228 1.295", "Mo 3.638 -2.228 -1.295", "Mo 3.648 0.000 2.582", "Mo -3.648 0.000 -2.582", "Mo 0.006 2.234 3.877", "Mo -0.006 2.234 -3.877", "Mo 0.006 -2.234 3.877", "Mo -0.006 -2.234 -3.877"]}, "run_times": ["r²SCAN relaxation of the perfect crystal, in the DFT code (1 atoms): 13 s on 8 vCPUs (AMD EPYC).", "a search of a boundary's structures on the learned potential PET-MAD (28 atoms): 36 s on 16 vCPUs (Intel Xeon).", "r²SCAN relaxation of a fault, with single points of it and of the perfect crystal, in the DFT code, in which at least one calculation stopped for want of memory (28 atoms): 1,728 s on 16 vCPUs (AMD EPYC).", "a search of a guest's sites and forms on the learned potential PET-MAD (168 atoms): 70 s on 16 vCPUs (AMD EPYC).", "r²SCAN runs of the wide cell without a guest, in the DFT code, 2 runs (168 atoms): 248 to 1,948 s each on 16 vCPUs (AMD EPYC).", "r²SCAN relaxation and single point of a guest at one site, in the DFT code, 5 runs (168 atoms): 2,026 to 2,514 s each on 32 vCPUs (AMD EPYC).", "PBEsol search for the perfect crystal's volume, in the DFT code (1 atoms): 5 s on 8 vCPUs (AMD EPYC).", "PBEsol single points on r²SCAN's structures, in the DFT code, 3 runs (168 atoms): 1,153 to 1,516 s each on 16 vCPUs (AMD EPYC).", "RPBE search for the perfect crystal's volume, in the DFT code (1 atoms): 6 s on 8 vCPUs (AMD EPYC).", "RPBE single points on r²SCAN's structures, in the DFT code, 3 runs (168 atoms): 1,048 to 1,340 s each on 16 vCPUs (AMD EPYC)."]}